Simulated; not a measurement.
{"formula": "La2Rh5C3", "space_group": "P4/mbm", "property": "plasma frequency and Fermi velocity", "method": {"name": "r²SCAN", "program": "The DFT code and BoltzTraP2 26.3.1", "known_error": "In our tests on 28 metals, its plasma frequencies missed the measured ones by 13% in the median and were mostly too high, most of all in the magnets Fe and FeSn, at 1.7 and 2.6 times the measured."}, "notes": ["BoltzTraP2 interpolated the bands from 462 irreducible k-points. The sums over the Fermi surface are at 300 K, without spin–orbit coupling. The plasma frequency is Drude's, unscreened. All electrons are taken to have one mean free path λ, which isn't calculated. Correlations that make electrons heavier are left out."], "values": {"plasma_frequency_eV": 2.2, "rms_fermi_velocity_1e5_m_per_s": 2.24, "resistivity_times_mean_free_path_1e-16_ohm_m2": 25.4, "lowest_plasma_frequency_eV": 2.07, "highest_plasma_frequency_eV": 2.45, "resistivity_times_mean_free_path_along_best_axis_1e-16_ohm_m2": 21.0, "resistivity_times_mean_free_path_along_worst_axis_1e-16_ohm_m2": 28.3}, "structure": {"cell": {"a": 8.838, "c": 4.076}, "sites": [["La", "4g", 0.1625, 0.6625, 0], ["Rh", "2a", 0, 0, 0], ["Rh", "8j", 0.0757, 0.2158, 0.5], ["C", "2b", 0, 0, 0.5], ["C", "4h", 0.4465, 0.9465, 0.5]], "relaxed_in": "r²SCAN", "starting_structure": "a guess, made by putting other elements into another crystal's structure, and relaxing or resizing it with learned potentials"}, "ground_state": {"method": "r²SCAN", "program": "dft", "energy_above_hull_meV_per_atom": 0, "magnetic_order": "none"}, "notes_on_the_results": {"notes": ["The plasma frequency is 2.07 eV in the ab plane and 2.45 along c, with a root mean square of 2.20. On their own k-mesh, these sums have 0.59 states per eV and atom at the Fermi level.", "The resistivity times λ is 28.3 × 10⁻¹⁶ Ω m² in the ab plane and 21.0 along c, with a harmonic mean of 25.4."]}, "run_times": {"this_property": ["r²SCAN single point with band energies, 7 runs (20 atoms, 160 k-points): from 14 s (bands at 36 k-points) to 67 s (bands at 320 k-points) on 16 vCPUs (Intel Xeon), summing to 4.8 min.", "BoltzTraP2, band interpolation and Boltzmann transport, 4 runs (20 atoms, 10 bands): from 3 s (36 irreducible k-points) to 5 s (462 irreducible k-points) on 4 vCPUs (AMD EPYC), summing to 15 s.", "Together these used 78 vCPU-minutes."]}}